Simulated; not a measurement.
{"material": "P3₂21 SiO₂(10-10) on Pnma TaVO₅(100)", "family": "junctions of semiconductors and insulators", "design": {"substrate": "TaVO5", "film": "SiO2", "fit": 1}, "method": "One abrupt interface between two stoichiometric slabs in vacuum, at 0 K, with the film strained to the substrate. Indices are on the axes of each space group's standard setting. Each crystal was relaxed beforehand in r²SCAN+rVV10 in VASP. The learned potential PET-MAD ranked its faces and endings, and with D3 chose the arrangement, and but for magnetic metals and some other magnets set the film's thinning and inner displacements and each slab's far face, which DFT holds as they are. r²SCAN+rVV10 in our DFT code (PAW, 480 eV, dipole correction) relaxed up to 6 Å on each side of the interface, and the same atoms of each slab alone, for up to three pairs of endings. The values are those of the pair whose joined cell has the lowest energy in that DFT, once their unlike far faces are allowed for. The joined cells have the same atoms, and what one far face costs more than another is taken from single points of the same method, on slabs as wide as one repeat of the ending, which have those far faces, as the potential relaxed them, under the same top. Band edges are those of the unstrained bulk crystals in HSE06, plus any spin–orbit shift, lined up by the atoms' potentials in each slab's middle, and followed to the interface along any field there. The spin–orbit shifts of TaVO₅ are from r²SCAN in VASP.", "check_against_measurements": {"summary": "The valence offsets were compared with published measurements on 103 pairs, whatever face was measured, and the conduction offsets on 40, many of them derived from measured gaps. They were 0.91 and 0.93 eV off (root mean square). Half of the valence offsets were within 0.38 eV, but 19 missed by over 1 eV, and the worst by 3.9 eV. Sorted afterwards, those with a face that is said to be made neutral by a partly filled plane, or with a warning of a field, did no better than predicting no change, and those with a gap of over 6 eV were about 1.2 eV off. The work and the dipole are unchecked. About a fifth of the library was added after this comparison: most of its magnets, ordered alloys and semimetals, every crystal of over 24 atoms, and those with Pr, Nd or a noble gas.", "properties": {"valence offset": {"bar": "missed, with a mean error in a change of 0.92 eV, against a bar of 0.35 and 1.76 for predicting no change", "least_change_taken_as_resolved": "0.95 eV"}, "conduction offset": {"bar": "missed, with a mean error in a change of 0.70 eV, against a bar of 0.35 and 1.42 for predicting no change", "least_change_taken_as_resolved": "0.95 eV"}}}, "warnings": ["Only those faces of TaVO₅ that have small cells were tried, so it may have one of lower energy.", "Nothing tests how far the two crystals would react in time, or whether this interface could be grown. Other faces, endings or oxygen contents can give very different values."], "caution": "Some of these results are doubtful; see the notes after them.", "substrate": {"formula": "TaVO5", "space_group": "Pnma", "lattice_lengths_A": [11.886, 5.54, 6.951], "face": "(100)", "cells_in_the_ending": 1, "outer_planes_before_relaxing": "O, V at 1.7 Å, O₂ at 2.1 Å, TaO at 2.7 Å", "on_the_relaxed_bare_face": "each element's outermost atom lies at a depth of 0.0 Å for O, 1.5 Å for V and 2.8 Å for Ta", "hse06_gap_eV": 3.5, "r2scan_rvv10_gap_without_spin_orbit_coupling_eV": 2.52, "spin_orbit_coupling_included": true, "bare_ionisation_energy_eV": 9.42, "bare_electron_affinity_eV": 5.92}, "film": {"formula": "SiO2", "space_group": "P3_221", "lattice_lengths_A": [4.874, 4.874, 5.383], "face": "(10-10)", "cells_in_the_ending": 1, "outer_planes_before_relaxing": "O, Si at 0.6 Å, O at 1.1 Å, O at 1.7 Å", "on_the_relaxed_bare_face": "each element's outermost atom lies at a depth of 0.0 Å for O and 1.4 Å for Si", "note": "The lattice lengths are the unstrained crystal's, and the bare levels the strained film's.", "hse06_gap_eV": 7.86, "r2scan_rvv10_gap_without_spin_orbit_coupling_eV": 6.59, "spin_orbit_coupling_included": false, "bare_ionisation_energy_eV": null, "bare_electron_affinity_eV": null}, "fit": "3 cells of SiO₂(10-10) on 2 of TaVO₅(100), with [0001] along [010], in 77.0 Å² and 247 atoms; the film is strained by +2.9% and −4.9% in the plane and +0.2% along its normal", "values": {"valence_offset_eV": -0.82, "conduction_offset_eV": 3.55, "work_of_separation_J_per_m2": null, "shortest_distance_across_A": 1.61, "interface_dipole_eV": null, "alignment": "straddling (type I), with the lower conduction edge in TaVO₅ and the higher valence edge in TaVO₅"}, "standard_errors": {}, "definitions": {"valence_offset_eV": "The film's valence edge less the substrate's.", "conduction_offset_eV": "The film's conduction edge less the substrate's.", "work_of_separation_J_per_m2": "The energy to part the interface into two relaxed slabs, with the film still strained.", "shortest_distance_across_A": "The shortest distance between an atom of the substrate and one of the film.", "interface_dipole_eV": "How far joining raises the film's levels against the substrate's, from where a common vacuum level puts them."}, "search": ["TaVO₅ ends, before relaxing and in one cell of its face, in O, V at 1.7 Å, O₂ at 2.1 Å, TaO at 2.7 Å", "SiO₂ ends, before relaxing and in one cell of its face, in O, Si at 0.6 Å, O at 1.1 Å, O at 1.7 Å", "SiO₂ is chiral, and the search may have laid it in either hand"], "other_endings": null, "bonding": "shortest distance across 1.61 Å (Si–O, the film's atom first); contacts within 1.17 times their covalent radii and 0.7 Å of both atoms' shortest: Si–O 2.6 per nm² at 1.61–1.64 Å, O–Ta 2.6 per nm² at 1.93–1.95 Å", "structure": {"cell_A": [[5.54, 0.0, 0.0], [0.0, 13.902, 0.0], [0.0, 0.0, 60.48]], "symbols": "O V O O O Ta O O Ta O O O V O O V O O O Ta O O Ta O O O V O O V O O O Ta O O Ta O O O V O O V O O O Ta O O Ta O O O V O O V O O O Ta O O Ta O O O V O O V O O O Ta O O Ta O O O V O O V O O O Ta O O Ta O O O V O O V O O O Ta O O Ta O O O V O O O Si Si O O O Si O O O Si Si O O O Si O O O Si Si O O O Si O O O Si Si O O O Si O O O Si Si O O O Si O O O Si Si O O O Si O O O Si Si O O O Si O O O Si Si O O O Si O O O Si Si O O O Si O O O Si Si O O O Si O O O Si Si O O O Si O O O Si Si O O O Si O O O Si Si O O O Si O O O Si Si O O O Si O O O Si Si O O O Si O", "substrate_atoms": 112, "positions_from_the_learned_potential_A": [[4.16, 6.66, 7.79], [4.14, 0.3, 9.25], [0.03, 1.33, 9.48], [2.7, 1.31, 9.45], [4.15, 5.91, 10.42], [1.38, 2.15, 10.56], [0.05, 3.51, 10.98], [2.74, 3.49, 10.96], [4.15, 4.49, 11.71], [1.39, 1.11, 12.06], [5.53, 5.71, 12.72], [2.74, 5.68, 12.71], [1.38, 6.56, 13.03], [4.15, 3.55, 13.5], [1.38, 0.18, 14.62], [4.15, 3.28, 15.21], [0.01, 2.4, 15.59], [2.76, 2.4, 15.59], [4.15, 4.74, 16.09], [1.38, 1.1, 16.35], [0.0, 0.0, 17.04], [2.77, 0.0, 17.04], [4.15, 5.85, 17.74], [1.38, 2.21, 18.0], [5.53, 4.56, 18.49], [2.78, 4.56, 18.49], [1.38, 3.67, 18.88], [4.15, 6.77, 19.47], [1.38, 3.3, 20.56], [4.15, 0.19, 21.15], [0.01, 1.08, 21.54], [2.76, 1.08, 21.54], [4.15, 5.68, 22.03], [1.38, 2.38, 22.29], [0.0, 3.48, 22.99], [2.77, 3.48, 22.99], [4.15, 4.57, 23.68], [1.38, 1.27, 23.94], [5.53, 5.87, 24.44], [2.78, 5.87, 24.44], [1.38, 6.76, 24.82], [4.15, 3.65, 25.41], [1.35, 0.1, 26.54], [4.22, 3.22, 27.08], [0.21, 2.54, 27.41], [3.05, 2.03, 27.29], [3.88, 4.58, 28.1], [1.43, 1.1, 28.19], [5.44, 0.32, 28.99], [2.69, 13.85, 29.14], [4.15, 5.94, 29.55], [1.83, 2.49, 29.53], [0.46, 4.87, 29.5], [2.9, 4.74, 30.71], [1.43, 3.89, 30.39], [0.25, 3.28, 31.56], [4.16, 13.61, 7.79], [4.14, 7.25, 9.25], [0.03, 8.28, 9.48], [2.7, 8.26, 9.45], [4.15, 12.87, 10.42], [1.38, 9.1, 10.56], [0.05, 10.46, 10.98], [2.74, 10.44, 10.96], [4.15, 11.44, 11.71], [1.39, 8.06, 12.06], [5.53, 12.66, 12.72], [2.74, 12.63, 12.71], [1.38, 13.51, 13.03], [4.15, 10.5, 13.5], [1.38, 7.13, 14.62], [4.15, 10.23, 15.21], [0.01, 9.35, 15.59], [2.76, 9.35, 15.59], [4.15, 11.7, 16.09], [1.38, 8.05, 16.35], [0.0, 6.95, 17.04], [2.77, 6.95, 17.04], [4.15, 12.8, 17.74], [1.38, 9.16, 18.0], [5.53, 11.51, 18.49], [2.78, 11.51, 18.49], [1.38, 10.62, 18.88], [4.15, 13.72, 19.47], [1.38, 10.25, 20.56], [4.15, 7.15, 21.15], [0.01, 8.03, 21.54], [2.76, 8.03, 21.54], [4.15, 12.63, 22.03], [1.38, 9.33, 22.29], [0.0, 10.43, 22.99], [2.77, 10.43, 22.99], [4.15, 11.53, 23.68], [1.38, 8.22, 23.94], [5.53, 12.82, 24.44], [2.78, 12.82, 24.44], [1.38, 13.71, 24.82], [4.15, 10.6, 25.41], [1.44, 7.18, 26.5], [4.19, 10.3, 27.09], [0.13, 9.56, 27.44], [2.89, 9.33, 27.58], [4.09, 11.87, 27.79], [1.34, 8.11, 28.21], [5.29, 7.17, 28.62], [2.64, 6.94, 29.05], [4.22, 12.81, 29.51], [1.27, 9.12, 29.93], [0.46, 11.68, 29.47], [3.08, 11.21, 30.1], [1.48, 10.77, 30.39], [0.97, 11.19, 32.02], [5.33, 4.66, 52.69], [2.32, 3.38, 52.46], [2.95, 2.21, 51.64], [1.05, 4.38, 51.88], [2.05, 0.98, 51.4], [4.27, 2.21, 50.79], [0.82, 3.74, 50.35], [5.08, 3.07, 49.66], [3.92, 4.05, 49.07], [0.14, 2.14, 48.48], [2.64, 1.38, 47.94], [3.25, 4.54, 47.69], [1.36, 2.21, 47.41], [1.96, 3.69, 47.18], [4.43, 4.5, 46.6], [0.73, 1.69, 46.02], [5.07, 5.42, 45.43], [3.86, 1.69, 44.85], [0.17, 4.5, 44.27], [2.64, 3.69, 43.69], [3.24, 2.22, 43.46], [1.36, 4.53, 43.18], [1.96, 1.37, 42.95], [4.43, 2.18, 42.37], [0.73, 4.01, 41.79], [5.07, 3.1, 41.2], [3.86, 4.01, 40.62], [0.17, 2.18, 40.04], [2.64, 1.37, 39.46], [3.24, 4.53, 39.23], [1.36, 2.21, 38.95], [1.96, 3.69, 38.72], [4.43, 4.5, 38.14], [0.75, 1.65, 37.59], [5.21, 5.29, 36.99], [4.5, 1.16, 35.77], [0.41, 4.16, 36.15], [2.82, 3.05, 35.82], [3.44, 1.91, 34.85], [1.65, 3.94, 35.17], [2.29, 0.88, 34.4], [4.08, 2.65, 33.54], [1.06, 3.1, 33.94], [5.33, 3.55, 33.08], [5.17, 5.15, 33.31], [5.33, 0.03, 52.69], [2.32, 12.65, 52.46], [2.95, 11.48, 51.64], [1.05, 13.64, 51.88], [2.05, 10.25, 51.4], [4.27, 11.48, 50.79], [0.82, 13.0, 50.35], [5.08, 12.34, 49.66], [3.92, 13.32, 49.07], [0.14, 11.41, 48.48], [2.64, 10.65, 47.94], [3.25, 13.81, 47.69], [1.36, 11.48, 47.41], [1.96, 12.96, 47.18], [4.43, 13.77, 46.6], [0.73, 10.96, 46.02], [5.07, 0.78, 45.43], [3.86, 10.96, 44.85], [0.17, 13.77, 44.27], [2.64, 12.96, 43.69], [3.24, 11.48, 43.46], [1.36, 13.8, 43.18], [1.96, 10.64, 42.95], [4.43, 11.45, 42.37], [0.73, 13.27, 41.79], [5.07, 12.37, 41.2], [3.86, 13.28, 40.62], [0.17, 11.45, 40.04], [2.64, 10.64, 39.46], [3.24, 13.8, 39.23], [1.36, 11.48, 38.95], [1.96, 12.96, 38.72], [4.43, 13.77, 38.14], [0.71, 10.89, 37.57], [5.35, 0.51, 36.96], [3.9, 10.79, 36.14], [0.77, 13.38, 36.19], [2.52, 12.29, 34.63], [3.27, 10.9, 34.63], [1.45, 13.45, 34.71], [2.19, 9.77, 34.24], [4.41, 11.0, 33.48], [0.3, 13.24, 33.6], [5.28, 12.08, 32.63], [4.53, 12.86, 31.41], [5.33, 9.3, 52.69], [2.32, 8.02, 52.46], [2.95, 6.85, 51.64], [1.05, 9.01, 51.88], [2.05, 5.62, 51.4], [4.27, 6.85, 50.79], [0.82, 8.37, 50.35], [5.08, 7.71, 49.66], [3.92, 8.68, 49.07], [0.14, 6.78, 48.48], [2.64, 6.01, 47.94], [3.25, 9.17, 47.69], [1.36, 6.85, 47.41], [1.96, 8.32, 47.18], [4.43, 9.13, 46.6], [0.73, 6.32, 46.02], [5.07, 10.05, 45.43], [3.86, 6.32, 44.85], [0.17, 9.13, 44.27], [2.64, 8.32, 43.69], [3.24, 6.85, 43.46], [1.36, 9.17, 43.18], [1.96, 6.01, 42.95], [4.43, 6.81, 42.37], [0.73, 8.64, 41.79], [5.07, 7.73, 41.2], [3.86, 8.64, 40.62], [0.17, 6.82, 40.04], [2.64, 6.01, 39.46], [3.24, 9.17, 39.23], [1.36, 6.85, 38.95], [1.96, 8.32, 38.72], [4.43, 9.13, 38.14], [0.78, 6.28, 37.59], [5.07, 9.98, 36.9], [4.26, 6.19, 36.08], [0.08, 9.04, 35.71], [2.17, 7.65, 35.65], [3.15, 6.56, 35.0], [1.24, 8.56, 34.7], [2.28, 5.28, 34.6], [3.72, 7.23, 33.64], [0.67, 7.7, 33.42], [5.03, 6.71, 32.84], [4.79, 6.7, 31.25]], "relaxed_positions_A": [[4.16, 6.66, 7.79], [4.14, 0.3, 9.25], [0.03, 1.33, 9.48], [2.7, 1.31, 9.45], [4.15, 5.91, 10.42], [1.38, 2.15, 10.56], [0.05, 3.51, 10.98], [2.74, 3.49, 10.96], [4.15, 4.49, 11.71], [1.39, 1.11, 12.06], [5.53, 5.71, 12.72], [2.74, 5.68, 12.71], [1.38, 6.56, 13.03], [4.15, 3.55, 13.5], [1.38, 0.18, 14.62], [4.15, 3.28, 15.21], [0.01, 2.4, 15.59], [2.76, 2.4, 15.59], [4.15, 4.74, 16.09], [1.38, 1.1, 16.35], [0.0, 0.0, 17.04], [2.77, 0.0, 17.04], [4.15, 5.85, 17.74], [1.38, 2.21, 18.0], [5.53, 4.56, 18.49], [2.78, 4.56, 18.49], [1.38, 3.67, 18.88], [4.15, 6.77, 19.47], [1.38, 3.3, 20.56], [4.15, 0.19, 21.15], [0.01, 1.08, 21.54], [2.76, 1.08, 21.54], [4.15, 5.68, 22.03], [1.38, 2.38, 22.29], [0.0, 3.48, 22.99], [2.77, 3.48, 22.99], [4.15, 4.57, 23.68], [1.38, 1.27, 23.94], [5.53, 5.87, 24.44], [2.78, 5.87, 24.44], [1.38, 6.76, 24.82], [4.15, 3.65, 25.41], [1.35, 0.1, 26.53], [4.21, 3.21, 27.08], [0.19, 2.53, 27.41], [3.03, 2.04, 27.29], [3.86, 4.57, 28.1], [1.44, 1.09, 28.21], [5.43, 0.31, 28.99], [2.67, 13.83, 29.14], [4.17, 5.94, 29.54], [1.82, 2.46, 29.55], [0.48, 4.88, 29.44], [2.9, 4.73, 30.71], [1.43, 3.9, 30.36], [0.23, 3.34, 31.53], [4.16, 13.61, 7.79], [4.14, 7.25, 9.25], [0.03, 8.28, 9.48], [2.7, 8.26, 9.45], [4.15, 12.87, 10.42], [1.38, 9.1, 10.56], [0.05, 10.46, 10.98], [2.74, 10.44, 10.96], [4.15, 11.44, 11.71], [1.39, 8.06, 12.06], [5.53, 12.66, 12.72], [2.74, 12.63, 12.71], [1.38, 13.51, 13.03], [4.15, 10.5, 13.5], [1.38, 7.13, 14.62], [4.15, 10.23, 15.21], [0.01, 9.35, 15.59], [2.76, 9.35, 15.59], [4.15, 11.7, 16.09], [1.38, 8.05, 16.35], [0.0, 6.95, 17.04], [2.77, 6.95, 17.04], [4.15, 12.8, 17.74], [1.38, 9.16, 18.0], [5.53, 11.51, 18.49], [2.78, 11.51, 18.49], [1.38, 10.62, 18.88], [4.15, 13.72, 19.47], [1.38, 10.25, 20.56], [4.15, 7.15, 21.15], [0.01, 8.03, 21.54], [2.76, 8.03, 21.54], [4.15, 12.63, 22.03], [1.38, 9.33, 22.29], [0.0, 10.43, 22.99], [2.77, 10.43, 22.99], [4.15, 11.53, 23.68], [1.38, 8.22, 23.94], [5.53, 12.82, 24.44], [2.78, 12.82, 24.44], [1.38, 13.71, 24.82], [4.15, 10.6, 25.41], [1.44, 7.18, 26.49], [4.19, 10.3, 27.09], [0.14, 9.57, 27.44], [2.88, 9.33, 27.58], [4.08, 11.87, 27.77], [1.34, 8.11, 28.23], [5.27, 7.17, 28.6], [2.64, 6.93, 29.04], [4.22, 12.8, 29.5], [1.26, 9.09, 29.94], [0.44, 11.65, 29.47], [3.07, 11.19, 30.09], [1.47, 10.74, 30.39], [0.98, 11.18, 32.01], [5.33, 4.66, 52.66], [2.31, 3.38, 52.43], [2.95, 2.21, 51.61], [1.05, 4.37, 51.85], [2.04, 0.98, 51.37], [4.27, 2.21, 50.76], [0.81, 3.73, 50.32], [5.07, 3.07, 49.63], [3.92, 4.04, 49.04], [0.14, 2.14, 48.46], [2.64, 1.37, 47.91], [3.24, 4.53, 47.67], [1.36, 2.21, 47.38], [1.95, 3.69, 47.15], [4.43, 4.49, 46.57], [0.73, 1.68, 45.99], [5.07, 5.41, 45.41], [3.86, 1.68, 44.82], [0.17, 4.49, 44.25], [2.64, 3.68, 43.67], [3.24, 2.21, 43.44], [1.36, 4.53, 43.15], [1.95, 1.37, 42.92], [4.43, 2.17, 42.34], [0.73, 4.0, 41.76], [5.07, 3.09, 41.18], [3.86, 4.0, 40.59], [0.17, 2.18, 40.02], [2.64, 1.37, 39.44], [3.24, 4.53, 39.21], [1.36, 2.21, 38.92], [1.95, 3.69, 38.69], [4.43, 4.49, 38.11], [0.75, 1.65, 37.56], [5.21, 5.29, 36.97], [4.51, 1.15, 35.74], [0.39, 4.15, 36.11], [2.81, 3.05, 35.81], [3.44, 1.91, 34.83], [1.64, 3.93, 35.15], [2.28, 0.89, 34.39], [4.08, 2.65, 33.52], [1.08, 3.1, 33.9], [5.33, 3.57, 33.06], [5.16, 5.16, 33.32], [5.33, 0.02, 52.66], [2.31, 12.65, 52.43], [2.95, 11.47, 51.61], [1.05, 13.64, 51.85], [2.04, 10.25, 51.37], [4.27, 11.48, 50.76], [0.81, 13.0, 50.32], [5.07, 12.34, 49.63], [3.92, 13.31, 49.04], [0.14, 11.41, 48.46], [2.64, 10.64, 47.91], [3.24, 13.8, 47.67], [1.36, 11.48, 47.38], [1.95, 12.95, 47.15], [4.43, 13.76, 46.57], [0.73, 10.95, 45.99], [5.07, 0.78, 45.41], [3.86, 10.95, 44.82], [0.17, 13.76, 44.25], [2.64, 12.95, 43.67], [3.24, 11.48, 43.44], [1.36, 13.79, 43.15], [1.95, 10.64, 42.92], [4.43, 11.44, 42.34], [0.73, 13.27, 41.76], [5.07, 12.36, 41.18], [3.86, 13.27, 40.59], [0.17, 11.44, 40.02], [2.64, 10.64, 39.44], [3.24, 13.79, 39.21], [1.36, 11.48, 38.92], [1.95, 12.95, 38.69], [4.43, 13.76, 38.11], [0.71, 10.89, 37.54], [5.35, 0.51, 36.94], [3.89, 10.81, 36.12], [0.77, 13.37, 36.17], [2.52, 12.3, 34.6], [3.27, 10.9, 34.62], [1.45, 13.45, 34.7], [2.18, 9.78, 34.22], [4.41, 10.99, 33.46], [0.3, 13.25, 33.58], [5.28, 12.07, 32.62], [4.52, 12.84, 31.41], [5.33, 9.29, 52.66], [2.31, 8.01, 52.43], [2.95, 6.84, 51.61], [1.05, 9.01, 51.85], [2.04, 5.61, 51.37], [4.27, 6.84, 50.76], [0.81, 8.36, 50.32], [5.07, 7.7, 49.63], [3.92, 8.68, 49.04], [0.14, 6.77, 48.46], [2.64, 6.01, 47.91], [3.24, 9.17, 47.67], [1.36, 6.84, 47.38], [1.95, 8.32, 47.15], [4.43, 9.13, 46.57], [0.73, 6.32, 45.99], [5.07, 10.04, 45.41], [3.86, 6.32, 44.82], [0.17, 9.13, 44.25], [2.64, 8.32, 43.67], [3.24, 6.84, 43.44], [1.36, 9.16, 43.15], [1.95, 6.0, 42.92], [4.43, 6.81, 42.34], [0.73, 8.64, 41.76], [5.07, 7.73, 41.18], [3.86, 8.64, 40.59], [0.17, 6.81, 40.02], [2.64, 6.0, 39.44], [3.24, 9.16, 39.21], [1.36, 6.84, 38.92], [1.95, 8.32, 38.69], [4.43, 9.13, 38.11], [0.79, 6.26, 37.55], [5.07, 9.98, 36.89], [4.26, 6.2, 36.06], [0.06, 9.04, 35.68], [2.16, 7.65, 35.63], [3.14, 6.57, 34.98], [1.23, 8.56, 34.69], [2.28, 5.28, 34.58], [3.7, 7.23, 33.62], [0.67, 7.7, 33.41], [5.02, 6.72, 32.84], [4.79, 6.69, 31.23]], "largest_force_eV_per_A": 0.074}, "notes_on_the_results": {"warnings": ["Alone, the slab of SiO₂ has states deep in its gap, as a face that isn't fully reconstructed does. Its bare levels, the dipole and the work may therefore be far from a real surface's, and so may the line-up where the crystals hardly bond.", "The joined cell has rearranged, moving an atom of O in TaVO₅ by 1.5 Å and an atom of O in SiO₂ by 2.3 Å, and another search could end elsewhere.", "Alone, the slab of SiO₂ has rearranged, moving an atom of O by 2.1 Å. Its bare levels are that slab's, and the work is measured against it.", "The comparison with measurements ranked the pairs of endings by their works of separation less the learned potential's costs of cutting their faces, and wasn't repeated with this ranking."], "why_null": "Values of bare_ionisation_energy_eV, bare_electron_affinity_eV, work_of_separation_J_per_m2, interface_dipole_eV and other_endings that aren't known to be sound are left out."}, "run_times": ["structure search with the learned potential PET-MAD and D3 (247 atoms): 1,275 s on 16 vCPUs (AMD EPYC).", "r²SCAN+rVV10 potentials and edges of a bulk crystal in our DFT code, 2 runs (9 to 28 atoms): 8 to 12 s each on 16 vCPUs (AMD EPYC, Intel Xeon).", "HSE06 band edges of a bulk crystal in our DFT code (28 atoms): 8 s on 60 vCPUs (AMD EPYC).", "HSE06 band edges of a bulk crystal in our DFT code (9 atoms): 16 s on 16 vCPUs (AMD EPYC).", "r²SCAN+rVV10 relaxation of a slab in our DFT code, 5 runs (112 to 247 atoms): 91 to 1,515 s each on 16 vCPUs (AMD EPYC, Intel Xeon).", "r²SCAN+rVV10 single point of a slab in our DFT code, 5 runs (112 to 247 atoms): 54 to 297 s each on 16 vCPUs (Intel Xeon).", "r²SCAN+rVV10 single points of two or three slabs that differ in their far faces, for the ranking, in our DFT code (45 to 54 atoms): 164 s on 16 vCPUs (Intel Xeon).", "HSE06 band edges of TaVO₅, at listed points and over the zone, in our DFT code (28 atoms): 33 s on 16 vCPUs (AMD EPYC).", "HSE06 band edges of SiO₂, at listed points and over the zone, in our DFT code (9 atoms): 8 s on 16 vCPUs (AMD EPYC)."]}